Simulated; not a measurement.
{"material": "P-3m1 Cs₂PtC₂(10-10) on P-3m1 Bi₄GeTe₇(0001)", "family": "junctions of semiconductors and insulators", "design": {"substrate": "Bi4GeTe7", "film": "Cs2PtC2", "fit": 1}, "method": "Our DFT code. r²SCAN+rVV10 with PAW at 480 eV and a dipole correction, on two stoichiometric slabs that meet at one interface, in vacuum. A metal's slab is about 12 Å thick, and another's about 18 to 22 Å, or less in the densest crystals. The learned potential PET-MAD, with D3, thins the strained film, relaxes each slab's far face, and searches the placings of a few stored endings. It moves a magnetic metal, and some other magnets, only as a whole, and those thin as a usual metal does. For up to three pairs of endings, DFT then relaxes up to 6 Å on each side of the interface, with the rest of the film rigid, and the same atoms of each slab alone. The values are those of the pair with the highest work of separation less the cost of its two cuts, which is the potential's less what the bare slabs gain in DFT. Band edges are the unstrained bulk crystals' in HSE06, plus spin–orbit shifts from r²SCAN in VASP where an element is as heavy as Cu (in a magnet, only with Se, Br, Te or I). They are lined up by the atoms' potentials in each slab's middle, and followed to the interface along any field there. Where a metal's carriers enter r²SCAN's own bands, they are read just behind the relaxed atoms. The crystals were relaxed once beforehand in VASP's r²SCAN+rVV10, and PET-MAD ranked their faces.", "check_against_measurements": {"summary": "The valence offsets were compared with published measurements on 103 pairs, whatever face was measured, and the conduction offsets on 40, many of them derived from measured gaps. They were 0.91 and 0.93 eV off (root mean square). Half of the valence offsets were within 0.38 eV, but 19 missed by over 1 eV, and the worst by 3.9 eV. Sorted afterwards, those with a face that is said to be made neutral by a partly filled plane, or with a warning of a field, did no better than predicting no change, and those with a gap of over 6 eV were about 1.2 eV off. The work and the dipole are unchecked. About a fifth of the library was added after this comparison: most of its magnets, ordered alloys and semimetals, every crystal of over 24 atoms, and those with Pr, Nd or a noble gas.", "properties": {"valence offset": {"bar": "missed, with a mean error in a change of 0.92 eV, against a bar of 0.35 and 1.76 for predicting no change", "least_change_taken_as_resolved": "0.95 eV"}, "conduction offset": {"bar": "missed, with a mean error in a change of 0.70 eV, against a bar of 0.35 and 1.42 for predicting no change", "least_change_taken_as_resolved": "0.95 eV"}}}, "no_result": "The band edges of bulk Bi₄GeTe₇ couldn't be calculated, so no DFT was run on the interface. The electrons did not reach self-consistency.", "run_times": ["r²SCAN+rVV10 potentials and edges of a bulk crystal in our DFT code, 2 runs (5 to 12 atoms): 6 to 7 s each on 16 vCPUs (AMD EPYC).", "HSE06 band edges of a bulk crystal in our DFT code, 2 runs (5 to 12 atoms): 8 to 29 s each on 16 vCPUs (AMD EPYC).", "structure search with the learned potential PET-MAD and D3 (184 atoms): 508 s on 16 vCPUs (AMD EPYC)."]}